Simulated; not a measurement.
{"series": "Thermal ALD from TiF4 and Al(N(CH3)2)3 and then H2", "what_changes": "the film or its face", "about": "These values are gathered from the members' own records, and the series may have further members that aren't given here. A pair of members is compared in the methods that have both. The methods disagree on it if two put it in opposite orders, each by more than any stated margin, and it's otherwise too close to tell if one is within that margin. Signs are counted likewise. A percentage is null where the mean size is within the margin. Agreement between methods doesn't show that they're right.", "quantities": [{"quantity": "the width of the film's window of self-limited growth up to 400 °C, in K (25 for each temperature in it)", "methods_and_checks": ["Our own mean-field simulations of thermal ALD on one face of the film, every 25 °C from 50 to 650 °C, with rate constants from plane-wave DFT: rev-vdW-DF2's structures and vibrations, and each functional's single points. Doses are 10 Pa of the precursor for 2 s and 100 Pa of each co-reactant for 10 s. optB88-vdW is close kin to rev-vdW-DF2, and RPBE has no dispersion, which can give a molecule a false barrier to landing. The model has only the film's own surface and buries free carbon only where a quantity says so, so it can miss the decomposition that ends a real window. It assumes that by-products never return, so that an uphill cycle can run, that a dose of Si or B limits itself, and that just one layer of a compound film can react in a cycle, and mixes freely. It also assumes that H and a co-reactant's own species don't crowd the precursor's, though in DFT's layers they do. Many windows rest on that, so a note gives rev-vdW-DF2's value with shared crowding where it differs. Each cycle has its own list of steps, whose choice can change a carbon-bearing precursor's growth hundreds of times, and decide whether there is any. A full layer can jam, since a step's products need their whole size in it, which can give a false lack of growth. Growth can be very sensitive to those sizes: making one residue 7% smaller cut one cycle's a hundredfold, and giving fragments that differ only in H their own sizes, in place of one, moved some onsets by over 200 K, in several functionals alike. Growth counts as the film's where it's near its composition, the precursor doesn't go on depositing with its residues, and no one foreign solid stays favoured, with over one atom a nm² of its foreign elements on the face, through all the doses (in unlimited growth, the precursor's) of the last cycle, or of most of the last ones where they swing. One usually is after some dose, so a real film may be impure. Growth doesn't count as self-limited where a longer dose of the precursor, or of a co-reactant with Al or Zn, was found to raise the deposit steeply, to several layers. All four functionals put every checked deposition from a halide, a carbonyl or RuO4 too far uphill, by about half of its enthalpy's mean size, so a lack of growth, or etching, may be false even where they agree. This model missed our pass mark against published processes (70% of each outcome right, and temperatures within 50 K, better than guessing their median and 75% in order). So did an earlier version, whose cases guided its changes. It ran at its own doses, on flat faces, and is fitted to no case, but wasn't built blind to any. Growth counted, self-limited or not, at any temperature that the paper tried, unless one foreign solid stayed favoured. The figures are rev-vdW-DF2's. Its new cases are too few for a pass. Of 6 processes that grew the metal, it grew it in 3, but all of those are just old cases with one more dose. In 6 that grew an oxide or a nitride, it grew no metal, but nothing else either. For 7 precursors, its temperatures of decomposition were a mean 219 K from the published ones (42% of the absolute temperature; +162 K with its sign), or 120 K (23%; +40 K) if their carbon can become graphite, against 85 K for guessing their median. Many of the published ones are only upper bounds, and one is disputed. On the old cases, which are no test of the changes, it grew the metal in 19 of the 24 that did (RPBE in 4, and rev-vdW-DF2 in 2 if every adsorbate crowds every other), and wrongly in 3 of the 11 that didn't. It was off by 78 K (16%; +58 K) in 18 lowest reported temperatures of growth, against 47 K for guessing, and by 267 K (50%; +255 K) in 8 of decomposition, or 126 K (24%; +37 K) with graphite, against 86 K. Temperatures outside 50 to 650 °C count as those ends, and without graphite 9 of the 15 precursors didn't decompose below 650 °C. Most of the processes that grew the metal burn the ligands of Ru, Rh or Ir, and none confirms the model's growth from a chloride, or of a silicide or an aluminide. The model also missed our pass mark on published processes for Co, Cu, Ni, Pt, W and four nitrides, with no silicide or aluminide among them. They were listed beforehand, but the model was then changed after runs on closely related cycles, and a few weren't calculated. In rev-vdW-DF2 it grew the metal in 13 of 15 that did (7 if every adsorbate crowds every other, and 4 in RPBE), though two of those were only a Cu precursor's own decomposition. The count stayed at 13 until more of nitrogen's steps were added, which made it 14, but that came after these results had been seen, so the gain is no test. It grew the metal in just 2 of 12 more that had been set aside as poorer tests. It grew a conducting nitride in 2 of 10 that did, and only from 450 °C. Of 28 that gave an oxide, another nitride or nothing, it wrongly grew the conductor in 11 (4 with that crowding), and nothing in 14. With O₂ or O₃ as the only co-reactant, all 12 processes of Co, Cu, Ni and W really gave oxides, but it gave the metal in 7. It was off by a mean 122 K (23% of the absolute temperature; +89 K with its sign) in 11 lowest reported temperatures of growth, most of all on the nitrides, against 79 K for guessing their median. In 11 temperatures of decomposition, many only bounds and none on Cu or Ni, it was off by 264 K (51%; +264 K), or 135 K (26%; +84 K) with graphite, against 66 K. Those figures count as 650 °C the 2 that didn't grow below that, and the 7 that didn't decompose (1 with graphite)."], "members": [{"member": "Al₃Ti(110)", "note": "AlF or AlF3 or TiF3 leaves as fast as its vapour pressure in the model allows at 275 to 325 and 375 to 425 °C in rev-vdW-DF2; 375 to 575 °C in r²SCAN+rVV10; 275 to 425 °C in optB88-vdW; 150 °C in RPBE. That rate is an upper bound, and the pressure can be several powers of ten off, so any etching, onset or end of growth there is unsure. In rev-vdW-DF2 at 400 °C a dose converts or removes nearly all of the main solid in the one layer within reach, so with a deeper reach it might go on. Near or below the simulated amounts of C* and N*, DFT's layers rebuild the face or react, so their saturation is unsure, and a real face may go on reacting.", "rev-vdW-DF2": 0.0, "r²SCAN+rVV10": 0.0, "optB88-vdW": 0.0, "RPBE": 0.0}, {"member": "γ-TiAl(110)", "note": "AlF or AlF3 or TiF3 leaves as fast as its vapour pressure in the model allows at 275 to 300 and 375 to 425 °C in rev-vdW-DF2; 375 to 450 and 500 to 575 °C in r²SCAN+rVV10; 325 to 350 and 450 to 475 °C in optB88-vdW. That rate is an upper bound, and the pressure can be several powers of ten off, so any etching, onset or end of growth there is unsure. Up to 400 °C the film is etched as TiF3 in only some functionals (225 to 400 °C in RPBE), so that may be their error. At 225 °C that gas's vapour pressure is about 1e-8 Pa in rev-vdW-DF2, 1e-12 Pa in r²SCAN+rVV10, 1e-10 Pa in optB88-vdW and 1e1 Pa in RPBE. Near or below the simulated amounts of C* and N*, DFT's layers rebuild the face or react, so their saturation is unsure, and a real face may go on reacting.", "rev-vdW-DF2": 0.0, "r²SCAN+rVV10": 0.0, "optB88-vdW": 0.0, "RPBE": 0.0}], "agreement": {"margin": 25.0, "all methods but RPBE": {"on_each_member's_sign": {"agree": 0, "disagree": 0, "too_close_to_tell": 2}, "on_each_pair's_order": {"agree": 0, "disagree": 0, "too_close_to_tell": 1}}, "all methods": {"on_each_member's_sign": {"agree": 0, "disagree": 0, "too_close_to_tell": 2}, "on_each_pair's_order": {"agree": 0, "disagree": 0, "too_close_to_tell": 1}}, "r²SCAN+rVV10 against rev-vdW-DF2": {"on_each_member's_sign": {"agree": 0, "disagree": 0, "too_close_to_tell": 2}, "on_each_pair's_order": {"agree": 0, "disagree": 0, "too_close_to_tell": 1}, "mean_difference": 0.0, "mean_absolute_difference_as_percent_of_the_mean_size": null, "mean_absolute_difference_in_changes_between_members_as_percent_of_their_mean_size": null}, "optB88-vdW against rev-vdW-DF2": {"on_each_member's_sign": {"agree": 0, "disagree": 0, "too_close_to_tell": 2}, "on_each_pair's_order": {"agree": 0, "disagree": 0, "too_close_to_tell": 1}, "mean_difference": 0.0, "mean_absolute_difference_as_percent_of_the_mean_size": null, "mean_absolute_difference_in_changes_between_members_as_percent_of_their_mean_size": null}, "RPBE against rev-vdW-DF2": {"on_each_member's_sign": {"agree": 0, "disagree": 0, "too_close_to_tell": 2}, "on_each_pair's_order": {"agree": 0, "disagree": 0, "too_close_to_tell": 1}, "mean_difference": 0.0, "mean_absolute_difference_as_percent_of_the_mean_size": null, "mean_absolute_difference_in_changes_between_members_as_percent_of_their_mean_size": null}}}]}